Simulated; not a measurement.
{"property": "how strain changes a point defect's energies", "host": "α-Al2O3", "formula": "Al2O3", "defect": "N on a site of O paired with Zn on a site of Al", "symbol": "N_O–Zn_Al", "method": "Plane-wave PAW DFT, in a supercell of 190 sites with one k-point away from Γ, Gaussian smearing of 0.01 eV and no symmetry, at 0 K and without vibrations, dispersion or spin–orbit coupling. Each charge starts from its own lowest site, structure and spin, which a search of many sites, rebonded shapes and random moves had found in r²SCAN and HSE06, without strain and with an older build. HSE06 relaxed the atoms to 0.005 eV/Å without strain, and to 0.01 at each strain of the series. DD-r²SCAN and r²SCAN each moved the atoms again, without strain. Each method has its own lattice and elastic constants, and its cutoff's middle is 510 eV in HSE06, 570 eV in DD-r²SCAN and 570 eV in r²SCAN. DD-r²SCAN is a dielectric-dependent global hybrid on r²SCAN, whose 32.2% of exact exchange is the inverse of r²SCAN's optical permittivity. G₀W₀ gives only the slope of the host's gap, on r²SCAN's orbitals and lattice and among 4×4×4 k-points. Each relaxed cell was searched for lower electronic states, with an open shell's net spin held. A strained one starts from the unstrained structure and magnetic order, so another form may come lower under strain. Dipoles come from the stress less the perfect supercell's, averaged over the defect's own symmetry. Charged formation energies have Kumagai and Oba's correction, with r²SCAN's static permittivity and its slope in the strain. Their dipoles take the band edge's own slope, in place of the program's estimated offset.", "known_error": "Against measurements, and as a share of their mean size, HSE06 missed the volumes of 12 dopants in Si, Ge, GaAs and diamond by 20% on average, the pressure shifts of 16 levels in Si, Ge, GaAs and InP by 19%, and the traceless dipoles of 6 defects in Si and diamond by 26%, with every clear sign right. Most of those levels' shifts are largely the band's own. No other host was checked, and so no oxide or nitride.", "definitions": "Strain and stress are positive in tension. The conventional cell's a lies along x and its b in the plane of x and y, and tensors are listed as xx, yy, zz, yz, xz and xy. The elastic dipole is minus the formation energy's slope in the strain, with the atoms' chemical potentials fixed. The relaxation volume is that energy's slope in the pressure, where 1 Å³ is 6.24 meV/GPa. It's the crystal's change of volume at a fixed number of sites. An atom's listed neighbours are only its nearest, and may leave out bonds that are over about a tenth longer. A charged defect's values depend on where its electrons go, and have the Fermi level tied to the valence band's top unless they name the conduction band. Where a strain splits either edge, dipoles and slopes take its mean, while the series takes the highest valence state and the lowest conduction one. Under biaxial strain the crystal is a film on the named plane with a free face, and under uniaxial stress a bar along the named direction with free sides, both by linear elasticity. Slopes are for the printed orientation under each equivalent plane or direction. The series takes at each sign the one that lowers the energy most, as if the defect could turn. Each charge is oriented and turned by itself, so the difference of two charges' printed slopes needn't be a level's. The values hold only for the printed form and its copies under the host's symmetry. Any form on an unlike site or along an unlike bond wasn't strained, though it can lie close in energy and have slopes of the other sign.", "notes": ["At the charge -2: In the search this pair lay above its separated parts at every Fermi level, so it isn't bound, and would last only while they can't move.", "By the search it can also take the charge +2, +3 and +4, at which it wasn't strained.", "All the methods share a supercell and k-point that needn't have the host's symmetry. Where an unpaired electron has nearly equal orbitals to choose from, that can pick one or turn the dipole."], "host_crystal": {"space_group": "R-3c", "a_b_c_Å": {"HSE06": [4.753, 4.753, 12.98], "DD-r²SCAN": [4.719, 4.719, 12.89], "r²SCAN": [4.759, 4.759, 12.996]}, "volume_per_atom_Å3": {"HSE06": 8.46, "DD-r²SCAN": 8.29, "r²SCAN": 8.5}, "bulk_modulus_GPa": {"HSE06": 258, "DD-r²SCAN": 277, "r²SCAN": 255}, "elastic_constants_in_HSE06_GPa": {"C11": 500, "C12": 166, "C13": 121, "C14": 21, "C24": -21, "C33": 503, "C44": 150, "C56": 21, "C66": 167}, "band_gap_eV": {"HSE06": 8.17, "DD-r²SCAN": 10.51, "r²SCAN": 7.15}, "gap_under_pressure_meV_per_GPa": {"HSE06": 51.3, "DD-r²SCAN": 50.2, "r²SCAN": 49.6, "G₀W₀": 56.8}, "dipole_to_add_per_unit_charge_for_the_conduction_band_in_HSE06_eV": [17.6, 17.6, 5.3, 0.0, 0.0, 0.0]}, "states": [{"charge": 0, "net_spin_μB": 2, "structure_in_HSE06": {"point_group_within_0.04_Å": "1", "in_words": "One N has 2 Al at 1.90 to 1.94 Å, 1 Al at 2.23 Å and 1 Zn at 2.27 Å, and lies 0.22 Å from a site of O, which in the perfect crystal has 4 neighbours at a mean 1.91 Å. One Zn has 3 O at 1.91 to 1.93 Å, 2 O at 2.13 to 2.22 Å and 1 N at 2.27 Å, and lies 0.21 Å from a site of Al, which in the perfect crystal has 6 neighbours at a mean 1.91 Å. The largest moments, in μB, are 1.36 on N.", "nearest_atoms_Å": ["N -0.84 -0.01 -0.77", "Zn 0.84 0.01 0.76", "Al -1.61 -1.46 0.19", "O 2.62 -0.08 1.44", "O 0.02 1.63 1.40", "Al -1.58 1.52 -1.70", "O -0.20 -1.47 1.47", "O 1.55 -1.22 -0.83", "O 1.54 1.35 -0.86", "Al 0.92 0.08 -2.12"]}, "Bader_charges_and_volumes_in_HSE06": "N -1.06 e and 12.3 Å³; Zn +1.38 e and 8.1 Å³; the perfect host's Al +2.59 e and 3.1 Å³; the perfect host's O -1.72 e and 12.0 Å³", "elastic_dipole_eV": {"HSE06": [11.2, 14.0, 12.3, -4.0, -1.6, 1.6], "DD-r²SCAN": [12.4, 14.9, 13.2, -4.5, -1.6, 1.6], "r²SCAN": [9.5, 12.9, 11.0, -3.7, -1.9, 1.9]}, "relaxation_volume_Å3": {"HSE06": 7.8, "DD-r²SCAN": 7.8, "r²SCAN": 7.0}, "slopes_of_the_formation_energy": {"meV_per_%_of_biaxial_strain": {"(0 0 1)": {"HSE06": -193, "DD-r²SCAN": -209, "r²SCAN": -172}}, "meV_per_%_of_strain_under_uniaxial_stress": {"[1 0 0]": {"HSE06": -57, "DD-r²SCAN": -65, "r²SCAN": -46}, "[0 1 0]": {"HSE06": -53, "DD-r²SCAN": -58, "r²SCAN": -44}, "[1 1 0]": {"HSE06": -94, "DD-r²SCAN": -98, "r²SCAN": -92}}}}, {"charge": -1, "net_spin_μB": 1, "structure_in_HSE06": {"point_group_within_0.04_Å": "1", "in_words": "One Zn has 3 O at 1.94 to 1.95 Å, 2 O at 2.15 to 2.19 Å and 1 N at 2.20 Å, and lies on a site of Al, which in the perfect crystal has 6 neighbours at a mean 1.91 Å. One N has 3 Al at 1.85 to 1.94 Å and 1 Zn at 2.20 Å, and lies on a site of O, which in the perfect crystal has 4 neighbours at a mean 1.91 Å. The largest moments, in μB, are 0.68 on N.", "nearest_atoms_Å": ["N -0.39 -0.67 0.78", "Zn 0.39 0.67 -0.78", "Al -2.08 -0.70 1.55", "Al 0.37 -2.08 -0.19", "O 1.36 2.17 -1.52", "O 1.15 -0.95 -1.54", "Al 0.34 0.70 1.94", "O -1.43 0.79 -1.49", "O 1.89 0.73 0.76", "O -0.43 1.99 0.76"]}, "Bader_charges_and_volumes_in_HSE06": "Zn +1.38 e and 8.0 Å³; N -1.68 e and 13.0 Å³", "elastic_dipole_eV": {"HSE06": [16.7, 16.3, 5.6, 1.7, -1.4, 0.0], "DD-r²SCAN": [17.5, 17.2, 6.1, 1.8, -1.6, 0.1], "r²SCAN": [16.1, 15.5, 4.8, 1.9, -1.1, -0.2]}, "relaxation_volume_Å3": {"HSE06": 7.9, "DD-r²SCAN": 7.7, "r²SCAN": 7.4}, "relaxation_volume_with_the_Fermi_level_at_the_conduction_band_Å3": {"HSE06": -0.4, "DD-r²SCAN": -0.3, "r²SCAN": -0.5}, "slopes_of_the_formation_energy": {"meV_per_%_of_biaxial_strain": {"(0 0 1)": {"HSE06": -303, "DD-r²SCAN": -318, "r²SCAN": -293}}, "meV_per_%_of_strain_under_uniaxial_stress": {"[1 0 0]": {"HSE06": -106, "DD-r²SCAN": -111, "r²SCAN": -104}, "[0 1 0]": {"HSE06": -104, "DD-r²SCAN": -109, "r²SCAN": -104}, "[1 1 0]": {"HSE06": -108, "DD-r²SCAN": -117, "r²SCAN": -102}}}}, {"charge": -2, "net_spin_μB": 0, "structure_in_HSE06": {"point_group_within_0.1_Å": "1", "in_words": "One Zn has 1 N at 1.86 Å and 2 O at 1.95 Å, and lies 0.27 Å from a site of Al, which in the perfect crystal has 6 neighbours at a mean 1.91 Å. One N has 3 Al at 1.78 to 1.85 Å and 1 Zn at 1.86 Å, and lies 0.15 Å from a site of O, which in the perfect crystal has 4 neighbours at a mean 1.91 Å.", "nearest_atoms_Å": ["N -0.38 0.80 0.29", "Zn 0.38 -0.80 -0.29", "Al -1.96 0.55 1.08", "Al 0.35 1.91 1.57", "Al 0.39 1.83 -1.04", "O -0.62 -2.36 0.31", "O 2.23 -0.97 0.31"]}, "Bader_charges_and_volumes_in_HSE06": "Zn +1.29 e and 8.3 Å³; N -2.24 e and 13.0 Å³", "elastic_dipole_eV": {"HSE06": [23.9, 22.6, 4.2, 0.0, -0.4, -0.4], "DD-r²SCAN": [24.9, 23.5, 4.5, 0.0, -0.4, -0.4], "r²SCAN": [23.4, 22.1, 3.5, 0.0, -0.4, -0.4]}, "relaxation_volume_Å3": {"HSE06": 10.2, "DD-r²SCAN": 10.0, "r²SCAN": 10.0}, "relaxation_volume_with_the_Fermi_level_at_the_conduction_band_Å3": {"HSE06": -6.2, "DD-r²SCAN": -6.1, "r²SCAN": -5.9}, "slopes_of_the_formation_energy": {"meV_per_%_of_biaxial_strain": {"(0 0 1)": {"HSE06": -445, "DD-r²SCAN": -462, "r²SCAN": -439}}, "meV_per_%_of_strain_under_uniaxial_stress": {"[1 0 0]": {"HSE06": -164, "DD-r²SCAN": -172, "r²SCAN": -163}, "[0 1 0]": {"HSE06": -156, "DD-r²SCAN": -162, "r²SCAN": -155}, "[1 1 0]": {"HSE06": -148, "DD-r²SCAN": -155, "r²SCAN": -146}}}}], "levels": [{"transition": "(0/-1)", "above_the_valence_band_eV": {"HSE06": 2.04, "DD-r²SCAN": 3.1, "r²SCAN": 1.37}, "growth_of_its_distance_from_the_valence_band_meV_per_GPa": {"HSE06": 0, "DD-r²SCAN": 0, "r²SCAN": 3}, "growth_of_its_distance_from_the_conduction_band_meV_per_GPa": {"HSE06": 51, "DD-r²SCAN": 51, "r²SCAN": 47}}, {"transition": "(-1/-2)", "notes": ["These charges' lowest forms are different centres, on unlike sites, along unlike axes or with their parts exchanged. So this level and its shifts hold only if the defect can move from one to the other."], "above_the_valence_band_eV": {"HSE06": 3.77, "DD-r²SCAN": 5.04, "r²SCAN": 3.07}, "growth_of_its_distance_from_the_valence_band_meV_per_GPa": {"HSE06": 15, "DD-r²SCAN": 14, "r²SCAN": 16}, "growth_of_its_distance_from_the_conduction_band_meV_per_GPa": {"HSE06": 36, "DD-r²SCAN": 36, "r²SCAN": 34}}], "agreement_of_the_methods": "Each of the defect's volumes and slopes has 3 methods. Of the 19 that aren't close to zero, they agree on every sign, and their range is a median 6% of the largest size. They agree on the order of the charges' volumes.", "series_in_HSE06": {"hydrostatic_pressure": {"volume_change_%": [-1.5, 0.0, 1.5], "pressure_GPa": [3.99, 0.0, -3.74], "band_gap_eV": [8.369, 8.17, 7.973], "charge_0": {"change_in_formation_energy_meV": [188, 0, -187], "mean_distance_from_N_to_its_2_nearest_Al_Å": [1.911, 1.919, 1.928], "mean_distance_from_Zn_to_its_4_nearest_O_Å": [1.965, 1.976, 1.986]}, "charge_-1": {"change_in_formation_energy_meV": [191, 0, -188], "mean_distance_from_Zn_to_its_4_nearest_O_Å": [1.985, 1.996, 2.006], "mean_distance_from_N_to_its_3_nearest_Al_Å": [1.881, 1.89, 1.899]}, "charge_-2": {"change_in_formation_energy_meV": [248, 0, -246], "mean_distance_from_Zn_to_its_1_nearest_N_Å": [1.85, 1.858, 1.865], "mean_distance_from_N_to_its_3_nearest_Al_Å": [1.819, 1.826, 1.834]}, "(0/-1)_above_the_valence_band_eV": [2.046, 2.044, 2.043], "(-1/-2)_between_different_centres_above_the_valence_band_eV": [3.829, 3.772, 3.714]}, "biaxial_strain_on_(0 0 1)": {"strain_%": [-2.0, -1.0, 0.0, 1.0, 2.0], "stress_GPa": [-13.01, -6.29, 0.0, 5.88, 11.37], "volume_change_per_unit_strain": 1.52, "band_gap_eV": [8.594, 8.408, 8.17, 7.843, 7.519], "rise_of_the_valence_top_beyond_its_mean_slope_meV": [222, 88, 0, -2, -6], "charge_0": {"change_in_formation_energy_meV": [362, 188, 0, -199, -408], "mean_distance_from_N_to_its_2_nearest_Al_Å": [1.909, 1.914, 1.919, 1.924, 1.929], "mean_distance_from_Zn_to_its_4_nearest_O_Å": [1.952, 1.964, 1.976, 1.988, 2.001]}, "charge_-1": {"change_in_formation_energy_meV": [378, 214, 0, -302, -603], "mean_distance_from_Zn_to_its_4_nearest_O_Å": [1.973, 1.984, 1.996, 2.007, 2.019], "mean_distance_from_N_to_its_3_nearest_Al_Å": [1.871, 1.88, 1.89, 1.9, 1.91]}, "charge_-2": {"change_in_formation_energy_meV": [446, 270, 0, -441, -874], "mean_distance_from_Zn_to_its_1_nearest_N_Å": [1.842, 1.85, 1.858, 1.866, 1.875], "mean_distance_from_N_to_its_3_nearest_Al_Å": [1.811, 1.819, 1.826, 1.834, 1.842]}, "(0/-1)_above_the_valence_band_eV": [2.059, 2.07, 2.044, 1.94, 1.848], "(-1/-2)_between_different_centres_above_the_valence_band_eV": [3.841, 3.828, 3.772, 3.633, 3.501]}, "uniaxial_stress_along_[1 0 0]_unless_another_is_named": {"strain_%": [-1.0, 0.0, 1.0], "stress_GPa": [-4.3, 0.0, 4.23], "volume_change_per_unit_strain": 0.53, "band_gap_eV": [8.242, 8.17, 8.053], "rise_of_the_valence_top_beyond_its_mean_slope_meV": [40, 0, 0], "charge_0": {"direction": ["[0 1 0]", null, "[1 1 0]"], "change_in_formation_energy_meV": [50, 0, -95], "mean_distance_from_N_to_its_2_nearest_Al_Å": [1.916, 1.919, 1.926], "mean_distance_from_Zn_to_its_4_nearest_O_Å": [1.968, 1.976, 1.979]}, "charge_-1": {"direction": ["[0 1 0]", null, "[1 1 0]"], "change_in_formation_energy_meV": [63, 0, -110], "mean_distance_from_Zn_to_its_4_nearest_O_Å": [1.991, 1.996, 1.997], "mean_distance_from_N_to_its_3_nearest_Al_Å": [1.885, 1.89, 1.894]}, "charge_-2": {"direction": ["[1 1 0]", null, "[1 0 0]"], "change_in_formation_energy_meV": [66, 0, -167], "mean_distance_from_Zn_to_its_1_nearest_N_Å": [1.856, 1.858, 1.86], "mean_distance_from_N_to_its_3_nearest_Al_Å": [1.823, 1.826, 1.83]}, "(0/-1)_above_the_valence_band_eV": [2.057, 2.044, 2.029], "(-1/-2)_between_different_centres_above_the_valence_band_eV": [3.775, 3.772, 3.715]}}, "run_times": ["HSE06 relaxation and search for lower states of the perfect supercell, in the DFT code (190 atoms): 35 s on one H200.", "HSE06 relaxation and search for lower states, in the DFT code, 3 runs (190 atoms): 26 to 45 s each on one H100.", "HSE06 relaxations and searches for lower states under strain of the perfect supercell, in the DFT code (190 atoms): 43 s on one H100.", "HSE06 relaxations and searches for lower states under strain of the perfect supercell, in the DFT code, 4 runs (190 atoms): 38 to 74 s each on one H200.", "HSE06 relaxations and searches for lower states under strain, in the DFT code, 3 runs (190 atoms): 151 to 170 s each on one H100.", "DD-r²SCAN relaxation and search for lower states of the perfect supercell, in the DFT code (190 atoms): 36 s on one H200.", "DD-r²SCAN relaxation and search for lower states, in the DFT code, 3 runs (190 atoms): 34 to 40 s each on one H100.", "r²SCAN relaxation and search for lower states of the perfect supercell, in the DFT code (190 atoms): 118 s on 8 vCPUs (AMD EPYC).", "r²SCAN relaxation and search for lower states, in the DFT code, 3 runs (190 atoms): 109 to 248 s each on 8 vCPUs (AMD EPYC 9755)."]}